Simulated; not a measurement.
{"formula": "CaGdO(BO3)", "space_group": "Pnma", "property": "refractive index and optical absorption", "method": {"name": "r²SCAN by independent particles, moved to HSE06's gap, without excitons, local fields, phonons or spin–orbit coupling", "program": "dft", "known_error": "We have no test on magnets, and in our tests on 54 other crystals with direct gaps over 1.2 eV, it missed the refractive index measured below the gap by 3% on average."}, "notes": ["In a magnet one shift for all transitions is crude, and those within an ion's own shell, which colour many such crystals, are missing. r²SCAN misplaces the f levels of Gd, so the transitions from or to them are unreliable.", "The remaining notes are on the crystal's structure and ground state.", "The gap in r²SCAN is typically 20 to 30% too narrow, by our tests.", "r²SCAN can choose the wrong magnetic order, or give one to a crystal that really has none."], "structure": {"cell": {"a": 10.476, "b": 3.627, "c": 9.744}, "sites": [["Ca", "4c", 0.0825, 0.25, 0.1756], ["Gd", "4c", 0.1158, 0.25, 0.5875], ["B", "4c", 0.1974, 0.25, 0.8688], ["O", "4c", 0.0051, 0.25, 0.3874], ["O", "4c", 0.0665, 0.25, 0.8452], ["O", "4c", 0.2435, 0.25, 0.0015], ["O", "4c", 0.2785, 0.25, 0.7559]], "relaxed_in": "r²SCAN", "starting_structure": "a guess, made by putting other elements into another crystal's structure, and relaxing or resizing it with learned potentials"}, "values": {"refractive_index_at_long_wavelengths": 1.77, "electronic_permittivity": 3.13, "refractive_index_at_589_nm": 1.79, "refractive_index_at_589_nm_by_polarisation": {"along a": 1.79, "along b": 1.78, "along c": 1.8}, "birefringence_at_long_wavelengths": 0.026, "birefringence_at_589_nm": 0.027, "abbe_number": 54, "onset_of_direct_absorption_at_1_per_μm_eV": 6.1, "onset_above_band_gap_eV": 0.28, "onset_of_direct_absorption_at_10_per_μm_eV": 6.6, "direct_absorption_at_589_nm_per_μm": 0, "efficiency_of_an_ideal_solar_cell_0.5_μm_thick_by_direct_absorption_percent": 0.0}, "ground_state": {"method": "r²SCAN", "program": "dft", "energy_above_hull_meV_per_atom": 0, "magnetic_order": "antiferromagnetic"}, "notes_on_the_results": {"notes": ["Every transition is moved up by 1.17 eV, which makes the least direct gap 5.82 eV, as in HSE06. That is also its band gap.", "The transition across r²SCAN's least direct gap, at Γ, is weak: its Kane energy 2|p|²/m is 0.01 eV, as a mean over polarisations (0.04 along a, 0.00 along b and 0.00 along c). The first transition at that point whose mean Kane energy is 1 eV or more lies 2.12 eV higher.", "Some polarisation reaches 1 per μm at 6.00 eV, and at 6.37 eV all of them do, a spread of 0.37 eV. By axis, it is first reached at 6.20 eV along a, 6.37 eV along b and 6.00 eV along c.", "Up to 13 eV, the mean ε₂, smoothed by 0.1 eV, has a peak of 4.4 at 10.9 eV.", "The onsets share the error of HSE06's gap. In our tests on crystals other than halides to which it gave 4 to 6 eV, HSE06 missed 14 measured band gaps by 0.4 eV on average, nearly always too narrow, and 28 edges of absorption by as much, either way."]}, "run_times": {"this_property": ["HSE06 single point with band energies (28 atoms, 20 k-points, bands at 6 k-points, spin-polarised): 1.7 min on 16 vCPUs (Intel Xeon).", "r²SCAN single point with independent-particle optics (28 atoms, 108 k-points, 259 bands, k·p interpolation between the k-points, spin-polarised): 4.6 min on 16 vCPUs (Intel Xeon).", "r²SCAN single point with independent-particle optics (28 atoms, 108 k-points, 1 k-point for the optics, 120 empty bands, spin-polarised): 2.5 min on 16 vCPUs (Intel Xeon).", "Together these used 2.3 vCPU-hours."]}}